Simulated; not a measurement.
{"material": "Fm-3m CaSe(100) on Fddd Ag₂SO₄(001)", "family": "junctions of semiconductors and insulators", "design": {"substrate": "Ag2SO4", "film": "CaSe", "fit": 1}, "method": "One abrupt interface between two stoichiometric slabs in vacuum, at 0 K, with the film strained to the substrate. Indices are on the axes of each space group's standard setting. Each crystal was relaxed beforehand in r²SCAN+rVV10 in VASP. The learned potential PET-MAD ranked its faces and endings, and with D3 chose the arrangement, and but for magnetic metals and some other magnets set the film's thinning and inner displacements and each slab's far face, which DFT holds as they are. r²SCAN+rVV10 in our DFT code (PAW, 480 eV, dipole correction) relaxed up to 6 Å on each side of the interface, and the same atoms of each slab alone, for up to three pairs of endings. The values are those of the pair with the highest work of separation less the cost of its two cuts, which is the potential's less what the bare slabs gain in DFT. Band edges are those of the unstrained bulk crystals in HSE06, plus any spin–orbit shift from r²SCAN in VASP, lined up by the atoms' potentials in each slab's middle, and followed to the interface along any field there.", "check_against_measurements": {"summary": "The valence offsets were compared with published measurements on 103 pairs, whatever face was measured, and the conduction offsets on 40, many of them derived from measured gaps. They were 0.91 and 0.93 eV off (root mean square). Half of the valence offsets were within 0.38 eV, but 19 missed by over 1 eV, and the worst by 3.9 eV. Sorted afterwards, those with a face that is said to be made neutral by a partly filled plane, or with a warning of a field, did no better than predicting no change, and those with a gap of over 6 eV were about 1.2 eV off. The work and the dipole are unchecked. About a fifth of the library was added after this comparison: most of its magnets, ordered alloys and semimetals, every crystal of over 24 atoms, and those with Pr, Nd or a noble gas.", "properties": {"valence offset": {"bar": "missed, with a mean error in a change of 0.92 eV, against a bar of 0.35 and 1.76 for predicting no change", "least_change_taken_as_resolved": "0.95 eV"}, "conduction offset": {"bar": "missed, with a mean error in a change of 0.70 eV, against a bar of 0.35 and 1.42 for predicting no change", "least_change_taken_as_resolved": "0.95 eV"}}}, "known_limit": "Our DFT code often warns that a k-mesh, which is shifted off Γ, lacks the crystal's symmetry. For 107 bulk crystals with that warning, the HSE06 gaps were within 0.1 eV of VASP's. Its effect on the slabs is untested.", "warnings": ["Nothing tests how far the two crystals would react in time, or whether this interface could be grown. Other faces, endings or oxygen contents can give very different values."], "substrate": {"formula": "Ag2SO4", "space_group": "Fddd", "lattice_lengths_A": [5.774, 10.155, 12.617], "face": "(001)", "cells_in_the_ending": 1, "outer_planes_before_relaxing": "O₂, Ag₂S at 0.9 Å, O₂ at 1.7 Å", "on_the_relaxed_bare_face": "each element's outermost atom lies at a depth of 0.0 Å for O, 0.8 Å for S and 0.9 Å for Ag", "hse06_gap_eV": 3.16, "r2scan_rvv10_gap_without_spin_orbit_coupling_eV": 1.77, "spin_orbit_coupling_included": true, "bare_ionisation_energy_eV": 7.13, "bare_electron_affinity_eV": 3.97}, "film": {"formula": "CaSe", "space_group": "Fm-3m", "lattice_lengths_A": [5.92, 5.92, 5.92], "face": "(100)", "cells_in_the_ending": 1, "outer_planes_before_relaxing": "CaSe, CaSe at 3.0 Å", "on_the_relaxed_bare_face": "each element's outermost atom lies at a depth of 0.0 Å for Se and 0.1 Å for Ca", "note": "The lattice lengths are the unstrained crystal's, and the bare levels the strained film's.", "hse06_gap_eV": 2.85, "r2scan_rvv10_gap_without_spin_orbit_coupling_eV": 2.46, "spin_orbit_coupling_included": true, "bare_ionisation_energy_eV": 5.02, "bare_electron_affinity_eV": 2.17}, "fit": "5 cells of CaSe(100) on 3 of Ag₂SO₄(001), with [001] along [110], in 88.0 Å² and 196 atoms; the film is strained by +1.9% and −1.5% in the plane and +0.2% along its normal", "values": {"valence_offset_eV": 0.71, "conduction_offset_eV": 0.39, "work_of_separation_J_per_m2": 0.97, "shortest_distance_across_A": 2.28, "interface_dipole_eV": -1.4, "alignment": "staggered (type II), with the lower conduction edge in Ag₂SO₄ and the higher valence edge in CaSe"}, "standard_errors": {}, "definitions": {"valence_offset_eV": "The film's valence edge less the substrate's.", "conduction_offset_eV": "The film's conduction edge less the substrate's.", "work_of_separation_J_per_m2": "The energy to part the interface into two relaxed slabs, with the film still strained.", "shortest_distance_across_A": "The shortest distance between an atom of the substrate and one of the film.", "interface_dipole_eV": "How far joining raises the film's levels against the substrate's, from where a common vacuum level puts them."}, "search": ["the learned potential PET-MAD, with D3's dispersion, relaxed 32 placings, and has a work of separation of 0.97 J/m² for this one", "Ag₂SO₄ ends, before relaxing and in one cell of its face, in O₂, Ag₂S at 0.9 Å, O₂ at 1.7 Å", "CaSe ends, before relaxing and in one cell of its face, in CaSe, CaSe at 3.0 Å"], "other_endings": [], "bonding": "shortest distance across 2.28 Å (Ca–O, the film's atom first); contacts within 1.17 times their covalent radii and 0.7 Å of both atoms' shortest: Ca–O 6.8 per nm² at 2.28–2.45 Å, Se–Ag 6.8 per nm² at 2.72–2.90 Å", "structure": {"cell_A": [[2.887, 5.078, 0.0], [-14.436, 5.078, 0.0], [0.0, 0.0, 51.2]], "symbols": "O O Ag Ag S O O O O Ag Ag S O O O O Ag Ag S O O O O Ag Ag S O O O O Ag Ag S O O O O Ag Ag S O O O O Ag Ag S O O O O Ag Ag S O O O O Ag Ag S O O O O Ag Ag S O O O O Ag Ag S O O O O Ag Ag S O O O O Ag Ag S O O O O Ag Ag S O O O O Ag Ag S O O O O Ag Ag S O O O O Ag Ag S O O O O Ag Ag S O O Ca Se Ca Se Ca Se Ca Se Ca Se Ca Se Ca Se Ca Se Ca Se Ca Se Ca Se Ca Se Ca Se Ca Se Ca Se Ca Se Ca Se Ca Se Ca Se Ca Se Ca Se Ca Se Ca Se Ca Se Ca Se Ca Se Ca Se Ca Se Ca Se Ca Se Ca Se Ca Se Ca Se Ca Se Ca Se", "substrate_atoms": 126, "positions_from_the_learned_potential_A": [[-6.37, 6.73, 6.87], [-8.07, 8.5, 6.87], [-10.03, 9.39, 7.79], [-4.39, 5.89, 7.8], [-7.22, 7.62, 7.7], [-9.23, 3.41, 8.56], [-8.08, 6.75, 8.57], [-9.52, 9.29, 10.16], [-4.92, 5.94, 10.16], [-8.71, 3.27, 10.94], [-8.62, 6.89, 10.94], [-5.77, 5.08, 11.01], [-6.62, 5.95, 11.87], [-10.7, 4.21, 11.87], [-9.26, 6.75, 13.31], [-8.06, 3.41, 13.31], [-10.1, 4.38, 14.17], [-7.22, 5.78, 14.17], [-4.33, 7.62, 14.17], [-9.26, 8.48, 15.03], [-5.17, 6.75, 15.03], [-9.51, 4.21, 16.47], [-7.82, 5.95, 16.47], [-8.66, 8.31, 17.32], [-5.77, 6.92, 17.32], [-2.89, 5.08, 17.32], [-3.73, 5.95, 18.18], [-10.7, 9.29, 18.18], [-6.44, 6.75, 19.84], [-7.85, 8.71, 19.66], [-10.11, 9.17, 20.37], [-4.33, 5.67, 20.55], [-7.17, 7.8, 20.62], [-9.11, 3.53, 21.45], [-8.18, 7.17, 21.52], [-12.64, 4.85, 22.55], [-5.71, 6.27, 22.7], [-8.92, 3.18, 23.95], [-8.8, 6.83, 24.18], [-5.77, 5.07, 23.53], [-7.01, 5.07, 24.39], [-11.32, 4.2, 24.44], [-12.15, 6.73, 6.87], [0.59, 3.42, 6.87], [-1.37, 4.31, 7.79], [-10.17, 5.89, 7.8], [-12.99, 7.62, 7.7], [-12.12, 8.48, 8.56], [0.58, 1.67, 8.57], [-0.85, 4.21, 10.16], [-10.7, 5.94, 10.16], [-11.6, 8.35, 10.94], [0.04, 1.81, 10.94], [-11.55, 5.08, 11.01], [-12.39, 5.95, 11.87], [0.84, 4.21, 11.87], [-0.6, 1.67, 13.31], [-10.95, 8.48, 13.31], [1.44, 4.38, 14.17], [-12.99, 5.78, 14.17], [-10.1, 7.62, 14.17], [-0.6, 3.41, 15.03], [-10.95, 6.75, 15.03], [2.04, 4.21, 16.47], [-13.59, 5.95, 16.47], [-0.0, 3.24, 17.32], [-11.55, 6.92, 17.32], [-8.66, 5.08, 17.32], [-9.51, 5.95, 18.18], [-2.04, 4.21, 18.18], [-12.42, 6.54, 19.7], [0.89, 3.61, 19.71], [-1.47, 4.07, 20.45], [-10.06, 6.08, 20.45], [-12.98, 7.61, 20.57], [-11.89, 8.13, 21.44], [0.37, 2.01, 21.44], [-1.15, 4.4, 22.82], [-10.38, 5.73, 22.83], [-11.3, 8.69, 23.82], [-0.24, 1.45, 23.83], [-11.62, 5.33, 23.49], [-12.18, 6.48, 24.26], [0.65, 3.65, 24.26], [-3.49, 1.65, 6.87], [-5.18, 3.42, 6.87], [-7.15, 4.31, 7.79], [-1.51, 0.81, 7.8], [-4.33, 2.54, 7.7], [-3.45, 3.41, 8.56], [-2.31, 6.75, 8.57], [-6.63, 4.21, 10.16], [-2.03, 0.87, 10.16], [-2.94, 3.27, 10.94], [-2.84, 6.89, 10.94], [-0.0, 5.08, 11.01], [-0.84, 5.95, 11.87], [-4.93, 4.21, 11.87], [-3.49, 6.75, 13.31], [-2.29, 3.41, 13.31], [-4.33, 4.38, 14.17], [-1.44, 5.78, 14.17], [-1.44, 2.54, 14.17], [-6.37, 3.41, 15.03], [-2.29, 1.67, 15.03], [-3.73, 4.21, 16.47], [-2.04, 5.95, 16.47], [-5.77, 3.24, 17.32], [-2.89, 1.84, 17.32], [2.89, 5.08, 17.32], [-0.84, 0.87, 18.18], [-7.82, 4.21, 18.18], [-3.67, 1.44, 19.66], [-5.09, 3.39, 19.85], [-7.2, 4.48, 20.54], [-1.43, 0.99, 20.38], [-4.36, 2.35, 20.63], [-3.36, 2.98, 21.53], [-2.41, 6.61, 21.45], [-5.84, 3.86, 22.7], [1.11, 5.28, 22.55], [-2.75, 3.32, 24.17], [-2.62, 6.96, 23.95], [0.09, 4.81, 23.49], [-0.21, 5.94, 24.43], [-4.54, 5.07, 24.39], [-3.75, 5.58, 44.22], [-5.19, 3.04, 44.33], [-5.19, 3.05, 41.36], [-3.75, 5.59, 41.32], [-3.75, 5.58, 38.38], [-5.19, 3.05, 38.38], [-5.19, 3.05, 35.42], [-3.75, 5.58, 35.42], [-3.75, 5.58, 32.45], [-5.19, 3.05, 32.45], [-5.23, 2.95, 29.49], [-3.82, 5.52, 29.53], [-3.91, 5.4, 26.59], [-5.3, 2.77, 26.53], [-8.94, 8.63, 44.22], [-10.39, 6.09, 44.33], [-10.38, 6.09, 41.36], [-8.95, 8.63, 41.32], [-8.95, 8.63, 38.38], [-10.39, 6.09, 38.38], [-10.39, 6.09, 35.42], [-8.95, 8.63, 35.42], [-8.95, 8.63, 32.45], [-10.39, 6.09, 32.45], [-10.31, 6.2, 29.5], [-8.9, 8.76, 29.55], [-8.76, 8.91, 26.66], [-10.09, 6.36, 26.61], [-7.79, 4.57, 44.22], [-6.35, 7.11, 44.33], [-6.34, 7.11, 41.36], [-7.79, 4.57, 41.32], [-7.79, 4.57, 38.38], [-6.35, 7.11, 38.38], [-6.35, 7.11, 35.42], [-7.79, 4.57, 35.42], [-7.79, 4.57, 32.45], [-6.35, 7.11, 32.45], [-6.31, 7.19, 29.49], [-7.72, 4.63, 29.53], [-7.64, 4.74, 26.59], [-6.25, 7.37, 26.53], [-2.59, 1.52, 44.22], [-1.15, 4.06, 44.33], [-1.15, 4.06, 41.36], [-2.6, 1.52, 41.32], [-2.6, 1.52, 38.38], [-1.15, 4.06, 38.38], [-1.15, 4.06, 35.42], [-2.6, 1.52, 35.42], [-2.6, 1.52, 32.45], [-1.15, 4.06, 32.45], [-1.23, 3.94, 29.5], [-2.65, 1.39, 29.55], [-2.78, 1.24, 26.65], [-1.45, 3.79, 26.61], [-12.99, 7.61, 44.22], [-14.43, 5.08, 44.33], [-14.43, 5.08, 41.36], [-12.99, 7.62, 41.32], [-12.99, 7.62, 38.38], [-14.43, 5.08, 38.38], [-14.43, 5.08, 35.42], [-12.99, 7.62, 35.42], [-12.99, 7.62, 32.45], [-14.43, 5.08, 32.45], [-11.55, 10.15, 29.45], [-12.99, 7.61, 29.39], [-12.98, 7.61, 26.29], [-11.55, 10.15, 26.34]], "relaxed_positions_A": [[-6.37, 6.73, 6.87], [-8.07, 8.5, 6.87], [-10.03, 9.39, 7.79], [-4.39, 5.89, 7.8], [-7.22, 7.62, 7.7], [-9.23, 3.41, 8.56], [-8.08, 6.75, 8.57], [-9.52, 9.29, 10.16], [-4.92, 5.94, 10.16], [-8.71, 3.27, 10.94], [-8.62, 6.89, 10.94], [-5.77, 5.08, 11.01], [-6.62, 5.95, 11.87], [-10.7, 4.21, 11.87], [-9.26, 6.75, 13.31], [-8.06, 3.41, 13.31], [-10.1, 4.38, 14.17], [-7.22, 5.78, 14.17], [-4.33, 7.62, 14.17], [-9.26, 8.48, 15.03], [-5.17, 6.75, 15.03], [-9.51, 4.21, 16.47], [-7.82, 5.95, 16.47], [-8.66, 8.31, 17.32], [-5.77, 6.92, 17.32], [-2.89, 5.08, 17.32], [-3.73, 5.95, 18.18], [-10.7, 9.29, 18.18], [-6.45, 6.75, 19.8], [-7.87, 8.7, 19.62], [-10.11, 9.25, 20.37], [-4.34, 5.66, 20.54], [-7.18, 7.8, 20.58], [-9.12, 3.53, 21.41], [-8.18, 7.16, 21.48], [-12.62, 4.84, 22.54], [-5.7, 6.27, 22.65], [-8.95, 3.16, 23.91], [-8.78, 6.84, 24.16], [-5.77, 5.07, 23.49], [-7.0, 5.08, 24.35], [-11.28, 4.22, 24.42], [-12.15, 6.73, 6.87], [0.59, 3.42, 6.87], [-1.37, 4.31, 7.79], [-10.17, 5.89, 7.8], [-12.99, 7.62, 7.7], [-12.12, 8.48, 8.56], [0.58, 1.67, 8.57], [-0.85, 4.21, 10.16], [-10.7, 5.94, 10.16], [-11.6, 8.35, 10.94], [0.04, 1.81, 10.94], [-11.55, 5.08, 11.01], [-12.39, 5.95, 11.87], [0.84, 4.21, 11.87], [-0.6, 1.67, 13.31], [-10.95, 8.48, 13.31], [1.44, 4.38, 14.17], [-12.99, 5.78, 14.17], [-10.1, 7.62, 14.17], [-0.6, 3.41, 15.03], [-10.95, 6.75, 15.03], [2.04, 4.21, 16.47], [-13.59, 5.95, 16.47], [0.0, 3.24, 17.32], [-11.55, 6.92, 17.32], [-8.66, 5.08, 17.32], [-9.51, 5.95, 18.18], [-2.04, 4.21, 18.18], [-12.4, 6.55, 19.66], [0.86, 3.6, 19.66], [-1.48, 4.1, 20.45], [-10.05, 6.04, 20.45], [-12.98, 7.61, 20.53], [-11.91, 8.16, 21.4], [0.38, 1.98, 21.4], [-1.16, 4.37, 22.79], [-10.38, 5.77, 22.8], [-11.3, 8.7, 23.79], [-0.24, 1.45, 23.8], [-11.61, 5.34, 23.48], [-12.18, 6.49, 24.24], [0.64, 3.65, 24.24], [-3.49, 1.65, 6.87], [-5.18, 3.42, 6.87], [-7.15, 4.31, 7.79], [-1.51, 0.81, 7.8], [-4.33, 2.54, 7.7], [-3.45, 3.41, 8.56], [-2.31, 6.75, 8.57], [-6.63, 4.21, 10.16], [-2.03, 0.87, 10.16], [-2.94, 3.27, 10.94], [-2.84, 6.89, 10.94], [-0.0, 5.08, 11.01], [-0.84, 5.95, 11.87], [-4.93, 4.21, 11.87], [-3.49, 6.75, 13.31], [-2.29, 3.41, 13.31], [-4.33, 4.38, 14.17], [-1.44, 5.78, 14.17], [-1.44, 2.54, 14.17], [-6.37, 3.41, 15.03], [-2.29, 1.67, 15.03], [-3.73, 4.21, 16.47], [-2.04, 5.95, 16.47], [-5.77, 3.24, 17.32], [-2.89, 1.84, 17.32], [2.89, 5.08, 17.32], [-0.84, 0.87, 18.18], [-7.82, 4.21, 18.18], [-3.66, 1.45, 19.62], [-5.09, 3.39, 19.8], [-7.2, 4.49, 20.54], [-1.42, 0.91, 20.37], [-4.36, 2.35, 20.59], [-3.36, 2.99, 21.49], [-2.41, 6.61, 21.41], [-5.85, 3.87, 22.65], [1.08, 5.3, 22.54], [-2.76, 3.31, 24.15], [-2.59, 6.98, 23.91], [0.07, 4.8, 23.48], [-0.26, 5.92, 24.42], [-4.54, 5.06, 24.35], [-3.75, 5.58, 44.19], [-5.19, 3.04, 44.3], [-5.19, 3.04, 41.33], [-3.75, 5.58, 41.3], [-3.75, 5.58, 38.36], [-5.19, 3.04, 38.36], [-5.19, 3.04, 35.39], [-3.75, 5.58, 35.39], [-3.75, 5.58, 32.43], [-5.19, 3.04, 32.43], [-5.23, 2.96, 29.47], [-3.82, 5.52, 29.49], [-3.91, 5.41, 26.55], [-5.29, 2.78, 26.48], [-8.94, 8.63, 44.19], [-10.39, 6.09, 44.3], [-10.38, 6.09, 41.33], [-8.95, 8.63, 41.3], [-8.95, 8.63, 38.36], [-10.39, 6.09, 38.36], [-10.39, 6.09, 35.39], [-8.95, 8.63, 35.39], [-8.95, 8.63, 32.43], [-10.39, 6.09, 32.43], [-10.32, 6.2, 29.48], [-8.9, 8.75, 29.53], [-8.77, 8.92, 26.63], [-10.09, 6.36, 26.59], [-7.79, 4.56, 44.19], [-6.35, 7.1, 44.3], [-6.34, 7.1, 41.33], [-7.79, 4.57, 41.3], [-7.79, 4.56, 38.36], [-6.35, 7.1, 38.36], [-6.35, 7.1, 35.39], [-7.79, 4.56, 35.39], [-7.79, 4.56, 32.43], [-6.35, 7.1, 32.43], [-6.32, 7.19, 29.47], [-7.72, 4.63, 29.49], [-7.64, 4.73, 26.55], [-6.26, 7.36, 26.48], [-2.59, 1.52, 44.19], [-1.15, 4.06, 44.3], [-1.15, 4.06, 41.33], [-2.59, 1.52, 41.3], [-2.6, 1.52, 38.36], [-1.15, 4.06, 38.36], [-1.15, 4.06, 35.39], [-2.6, 1.52, 35.39], [-2.6, 1.52, 32.43], [-1.15, 4.06, 32.43], [-1.23, 3.94, 29.48], [-2.65, 1.39, 29.53], [-2.77, 1.23, 26.63], [-1.46, 3.79, 26.58], [-12.99, 7.61, 44.19], [-14.43, 5.07, 44.3], [-14.43, 5.07, 41.33], [-12.99, 7.61, 41.3], [-12.99, 7.61, 38.36], [-14.43, 5.07, 38.36], [-14.43, 5.07, 35.39], [-12.99, 7.61, 35.39], [-12.99, 7.61, 32.43], [-14.43, 5.07, 32.43], [-11.55, 10.15, 29.43], [-12.99, 7.61, 29.37], [-12.99, 7.61, 26.26], [-11.54, 10.15, 26.29]], "largest_force_eV_per_A": 0.079}, "notes_on_the_results": {"warnings": ["Alone, the slab of Ag₂SO₄ carries a field, by which its bare levels were moved 0.13 eV."]}, "run_times": ["structure search with the learned potential PET-MAD and D3 (196 atoms): 599 s on 16 vCPUs (Intel Xeon).", "r²SCAN+rVV10 potentials and edges of a bulk crystal in our DFT code, 2 runs (2 to 14 atoms): 7 to 9 s each on 16 vCPUs (AMD EPYC).", "HSE06 band edges of a bulk crystal in our DFT code, 2 runs (2 to 14 atoms): 5 to 24 s each on 16 vCPUs (AMD EPYC).", "r²SCAN+rVV10 relaxation of a slab in our DFT code, 3 runs (70 to 196 atoms): 88 to 1,472 s each on 16 vCPUs (AMD EPYC, Intel Xeon).", "r²SCAN+rVV10 single point of a slab in our DFT code, 3 runs (70 to 196 atoms): 86 to 393 s each on 16 vCPUs (Intel Xeon)."]}